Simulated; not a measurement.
{"material": "P4/nmm ZrSiS(001) on Fd-3m CoAl₂O₄(100)", "family": "metals on semiconductors and insulators", "design": {"substrate": "CoAl2O4", "film": "ZrSiS", "fit": 1}, "method": "One abrupt interface between two stoichiometric slabs in vacuum, at 0 K, with the film strained to the substrate. Indices are on the axes of each space group's standard setting. Each crystal was relaxed beforehand in r²SCAN+rVV10 in VASP. The learned potential PET-MAD ranked its faces and endings, and with D3 chose the arrangement, and but for magnetic metals and some other magnets set the film's thinning and inner displacements and each slab's far face, which DFT holds as they are. r²SCAN+rVV10 in our DFT code (PAW, 480 eV, dipole correction) relaxed up to 6 Å on each side of the interface, and the same atoms of each slab alone, for up to three pairs of endings. The values are those of the pair with the highest work of separation less the cost of its two cuts, which is the potential's less what the bare slabs gain in DFT. Band edges are those of the unstrained bulk crystals in HSE06, plus any spin–orbit shift from r²SCAN in VASP, lined up by the atoms' potentials in each slab's middle, and followed to the interface along any field there.", "check_against_measurements": {"summary": "The barriers were compared with published measurements on 249 pairs, whatever face was measured and with a pair's two barriers related by its measured gap, and were 0.45 eV off for electrons and 0.53 for holes (root mean square), with the largest misses on wide gaps. Their differences between two substrates under one metal beat predicting none, though for electrons only narrowly without the gaps of over 5 eV, but those between two metals on one substrate didn't: they were 0.44 eV off against 0.38, though 70% of those measured at 0.2 eV or more had the right sign. The works were compared with those of 62 pairs, mostly from liquid drops on ceramics or glass and then raised by 28% (the median by which the solid metals' calculated surface energies exceed their liquids' measured surface tensions), and were 0.76 J/m² too high on average, most of all on nitrides, SiC and diamond, and their differences were worse than predicting none (1.04 against 0.54 J/m²). The dipole is unchecked. Where two metals' barriers were calculated to differ by 0.65 eV or more, the measured difference was typically a third of that, so a ranking of metals is the calculation's, and may not hold in real contacts. The 25 electron barriers that were calculated at 0.6 eV or less, with 1.5 eV or more for holes, were 0.5 eV too low on average. About a fifth of the library was added after this comparison: most of its magnets, ordered alloys and semimetals, every crystal of over 24 atoms, and those with Pr, Nd or a noble gas. Eleven electron barriers with those metals, seven of them Cr's, were then 0.77 eV off, or 0.43 without Cr on BN, which was 2.2 eV too low. Three more were stopped unfinished.", "properties": {"electron barrier": {"bar": "missed, with an error in a change of substrate of 0.63 eV, against a bar of 0.40 and 1.31 for predicting no change", "least_change_taken_as_resolved": "0.65 eV"}, "hole barrier": {"bar": "missed, with an error in a change of substrate of 0.80 eV, against a bar of 0.40 and 1.71 for predicting no change", "least_change_taken_as_resolved": "0.8 eV"}}, "failed": {"a barrier's change between two metals on one substrate": "an error of 0.44 eV, against a bar of 0.40 and 0.38 for predicting no change", "work of separation": "an error in a change of 1.04 J/m², against a bar of 0.45 and 0.54 for predicting no change"}}, "known_limit": "Against measurements of liquid metals on crystals with a gap, this method's works of separation did worse than predicting no change. They are those of ideal, clean faces, and can be many times the measured ones, above all on diamond, SiC and nitrides. Our DFT code often warns that a k-mesh, which is shifted off Γ, lacks the crystal's symmetry. For 107 bulk crystals with that warning, the HSE06 gaps were within 0.1 eV of VASP's. Its effect on the slabs is untested.", "warnings": ["HSE06 can miss a magnet's gap by over 1 eV. It makes those of iron(III)'s and chromium(III)'s oxides too wide, and those of manganese(II)'s compounds too narrow.", "Nothing tests how far the two crystals would react in time, or whether this interface could be grown. Other faces, endings or oxygen contents can give very different values."], "caution": "Some of these results are doubtful; see the notes after them.", "substrate": {"formula": "CoAl2O4", "space_group": "Fd-3m", "lattice_lengths_A": [8.068, 8.068, 8.068], "face": "(100)", "cells_in_the_ending": 1, "outer_planes_before_relaxing": "AlO₂, Co at 1.1 Å, Al₂O₄ at 2.1 Å (the cut goes through a plane of Al₂O₄, and leaves it partly filled, with AlO₂)", "on_the_relaxed_bare_face": "each element's outermost atom lies at a depth of 0.0 Å for O, 0.5 Å for Co and 0.6 Å for Al", "space_group_note": "The group is that without the spins. The cell was relaxed in a magnetic order of lower symmetry.", "hse06_gap_eV": 5.09, "r2scan_rvv10_gap_without_spin_orbit_coupling_eV": 2.26, "spin_orbit_coupling_included": false, "bare_ionisation_energy_eV": 8.24, "bare_electron_affinity_eV": 3.15}, "film": {"formula": "ZrSiS", "space_group": "P4/nmm", "lattice_lengths_A": [3.544, 3.544, 8.116], "face": "(001)", "cells_in_the_ending": 1, "outer_planes_before_relaxing": "S, Zr at 0.9 Å", "on_the_relaxed_bare_face": "each element's outermost atom lies at a depth of 0.0 Å for S, 1.0 Å for Zr and 3.1 Å for Si", "note": "The lattice lengths are the unstrained crystal's, and the bare levels the strained film's.", "bare_work_function_eV": 4.88}, "fit": "5 cells of ZrSiS(001) on 2 of CoAl₂O₄(100), with [2-10] along [001], in 65.1 Å² and 186 atoms; the film is strained by +1.8% and +1.8% in the plane and −1.1% along its normal", "values": {"electron_barrier_eV": 2.38, "hole_barrier_eV": 2.71, "work_of_separation_J_per_m2": 1.37, "shortest_distance_across_A": 2.15, "interface_dipole_eV": -0.65}, "standard_errors": {"electron_barrier_eV": 0.27, "hole_barrier_eV": 0.27, "interface_dipole_eV": 0.88, "shortest_distance_across_A": 0.01}, "definitions": {"electron_barrier_eV": "The substrate's conduction edge less the Fermi level.", "hole_barrier_eV": "The Fermi level less the substrate's valence edge.", "work_of_separation_J_per_m2": "The energy to part the interface into two relaxed slabs, with the film still strained.", "shortest_distance_across_A": "The shortest distance between an atom of the substrate and one of the film.", "interface_dipole_eV": "How far joining raises the film's levels against the substrate's, from where a common vacuum level puts them.", "standard_errors": "Rough allowances for tied endings, a field in a slab, charge in r²SCAN's bands or a semimetal's gap on the k-mesh. They aren't statistical, and leave out the method's own error."}, "search": ["the learned potential PET-MAD, with D3's dispersion, relaxed 30 placings of 2 pairs of endings, and has a work of separation of 1.32 J/m² for this one", "CoAl₂O₄ ends, before relaxing and in one cell of its face, in AlO₂, Co at 1.1 Å, Al₂O₄ at 2.1 Å (the cut goes through a plane of Al₂O₄, and leaves it partly filled, with AlO₂)", "ZrSiS ends, before relaxing and in one cell of its face, in S, Zr at 0.9 Å", "the potential has no spin, and was given Zn in place of Co"], "other_endings": ["in the same DFT with CoAl₂O₄ ending in another arrangement of the same planes, which ranks 0.04 J/m² behind: electron barrier 1.84 eV, hole barrier 3.25 eV, dipole +1.12 eV and work of separation 1.38 J/m², with a bare ionisation energy of 7.01 eV for CoAl₂O₄ and Zr–O nearest across (its joined cell's furthest atom, of O, moved 2.31 Å; less sure, for a rearranged joined cell and a rearranged bare slab)", "another pair of endings ties with the first, in this ranking or in the potential's alone, so its values could have come first"], "bonding": "shortest distance across 2.15 Å (Zr–O, the film's atom first); contacts within 1.17 times their covalent radii and 0.7 Å of both atoms' shortest: Zr–O 6.1 per nm² at 2.15–2.48 Å, S–Al 3.1 per nm² at 2.29–2.30 Å, S–Co 1.5 per nm² at 2.59 Å", "magnetism": ["bulk CoAl₂O₄ is antiferromagnetic, with 2.6 µB on Co, which came lowest from 2 collinear starts in VASP's r²SCAN before it was relaxed, by 16 meV for each magnetic atom; longer and non-collinear orders weren't tried, and the real crystal's may differ", "in our DFT code's spheres, which differ from VASP's, its magnetic atoms nearest the interface have 2.0 to 2.5 µB on Co, against 2.2 to 2.4 µB on Co at the bare face; inside the slab they have 2.4 µB on Co", "CoAl₂O₄'s cells are counted as magnetic ones, and its slab's moments needn't cancel", "with spins started as in the bulk, the joined cell has 5.1 µB, and its parts 6.0"], "moments_of_the_structures_atoms_bohr_magnetons": [0.11, 0.05, 0.0, 2.39, -0.05, -0.06, -0.0, -0.0, 0.04, 0.05, -2.42, 0.06, 0.05, -0.0, -0.0, -0.06, -0.06, 2.42, -0.06, -0.06, 0.0, 0.0, 0.06, 0.06, -2.42, 0.06, 0.06, 0.0, 0.0, -0.06, -0.06, 2.42, -0.06, -0.06, 0.0, 0.0, 0.06, 0.06, -2.42, 0.06, 0.06, 0.0, 0.0, -0.06, -0.06, 2.41, -0.05, -0.06, -0.0, -0.0, 0.05, 0.06, -2.41, 0.03, 0.04, -0.0, -0.0, -0.04, -0.08, 1.97, 0.0, 0.04, 0.03, 0.11, 0.05, 0.0, 2.39, -0.05, -0.06, -0.0, -0.0, 0.04, 0.05, -2.42, 0.06, 0.05, -0.0, -0.0, -0.06, -0.06, 2.42, -0.06, -0.06, 0.0, 0.0, 0.06, 0.06, -2.42, 0.06, 0.06, 0.0, 0.0, -0.06, -0.06, 2.42, -0.06, -0.06, -0.0, 0.0, 0.06, 0.06, -2.43, 0.06, 0.06, 0.0, 0.0, -0.06, -0.06, 2.43, -0.06, -0.06, 0.0, -0.0, 0.05, 0.06, -2.41, 0.04, 0.04, 0.0, -0.0, -0.07, -0.06, 2.51, -0.01, -0.0, 0.04, 0.0, -0.0, 0.0, -0.0, -0.0, 0.0, 0.0, -0.0, 0.0, 0.0, 0.0, 0.0, 0.0, -0.0, -0.0, 0.0, -0.0, 0.0, 0.0, -0.0, 0.0, 0.0, -0.0, 0.02, 0.0, 0.0, 0.0, -0.0, 0.0, 0.0, 0.0, 0.0, 0.0, 0.0, 0.0, 0.0, 0.0, 0.0, 0.0, -0.0, -0.0, 0.0, -0.0, 0.0, 0.0, -0.0, 0.0, -0.01, 0.0, 0.0, -0.0, 0.0, 0.0, 0.0, -0.0, -0.0, 0.0, 0.0, 0.0, 0.0], "structure": {"cell_A": [[5.705, 5.705, 0.0], [-5.705, 5.705, 0.0], [0.0, 0.0, 48.0]], "symbols": "O O Al Co O O Al Al O O Co O O Al Al O O Co O O Al Al O O Co O O Al Al O O Co O O Al Al O O Co O O Al Al O O Co O O Al Al O O Co O O Al Al O O Co Al O O O O Al Co O O Al Al O O Co O O Al Al O O Co O O Al Al O O Co O O Al Al O O Co O O Al Al O O Co O O Al Al O O Co O O Al Al O O Co O O Al Al O O Co Al O O S Zr Si Si Zr S S Zr Si Si Zr S S Zr Si Si Zr S S Zr Si Si Zr S S Zr Si Si Zr S S Zr Si Si Zr S S Zr Si Si Zr S S Zr Si Si Zr S S Zr Si Si Zr S S Zr Si Si Zr S", "substrate_atoms": 126, "positions_from_the_learned_potential_A": [[1.25, 5.5, 6.87], [-1.61, 9.76, 7.39], [-0.08, 4.78, 7.54], [2.71, 5.5, 8.03], [0.09, 9.87, 9.21], [-0.1, 7.43, 9.05], [1.33, 2.79, 9.44], [-1.52, 8.67, 9.08], [-2.92, 7.3, 9.2], [2.7, 4.1, 9.45], [-0.0, 5.89, 10.26], [-1.61, 8.55, 11.11], [1.57, 2.78, 11.24], [2.83, 4.27, 11.28], [-2.83, 7.11, 11.24], [1.58, 5.72, 11.38], [4.12, 5.7, 11.36], [-0.07, 2.85, 12.29], [-2.85, 6.97, 13.16], [2.85, 4.44, 13.16], [4.28, 5.7, 13.28], [1.43, 5.7, 13.28], [0.0, 4.44, 13.4], [0.0, 1.26, 13.4], [2.85, 2.85, 14.29], [1.26, 5.7, 15.18], [4.44, 5.7, 15.18], [-0.0, 1.43, 15.3], [-0.0, 4.28, 15.3], [-1.26, 8.56, 15.41], [1.26, 2.85, 15.41], [2.85, 5.7, 16.31], [-0.0, 9.82, 17.2], [-0.0, 7.29, 17.2], [1.43, 2.85, 17.31], [-1.43, 8.56, 17.31], [-2.85, 7.29, 17.43], [2.85, 4.12, 17.43], [-0.0, 5.7, 18.32], [-1.59, 8.56, 19.22], [1.59, 2.85, 19.22], [2.85, 4.28, 19.33], [-2.85, 7.13, 19.33], [1.59, 5.7, 19.45], [4.12, 5.7, 19.45], [0.0, 2.84, 20.28], [-2.83, 6.99, 21.26], [2.87, 4.41, 21.24], [4.27, 5.7, 21.35], [1.43, 5.68, 21.33], [-0.06, 4.44, 21.39], [0.01, 1.26, 21.38], [2.77, 2.86, 22.4], [1.25, 5.54, 23.2], [4.48, 5.7, 23.22], [-0.04, 1.45, 23.24], [-0.07, 4.15, 23.21], [-1.17, 8.6, 23.64], [1.17, 2.84, 23.46], [2.28, 5.56, 24.78], [-1.83, 8.82, 25.28], [-2.83, 7.48, 25.65], [3.77, 4.83, 25.63], [-4.45, 5.5, 6.87], [-1.61, 4.05, 7.39], [-0.08, 10.49, 7.54], [-2.99, 5.5, 8.03], [0.09, 4.17, 9.21], [-0.1, 1.72, 9.05], [1.33, 8.5, 9.44], [-1.52, 2.96, 9.08], [2.79, 7.3, 9.2], [-3.0, 4.1, 9.45], [-0.0, 0.19, 10.26], [-1.61, 2.85, 11.11], [1.57, 8.48, 11.24], [-2.87, 4.27, 11.28], [2.88, 7.11, 11.24], [-4.13, 5.72, 11.38], [-1.59, 5.7, 11.36], [-0.07, 8.56, 12.29], [2.85, 6.97, 13.16], [-2.85, 4.44, 13.16], [-1.43, 5.7, 13.28], [-4.28, 5.7, 13.28], [0.0, 10.15, 13.4], [0.0, 6.97, 13.4], [-2.85, 2.85, 14.29], [-4.44, 5.7, 15.18], [-1.26, 5.7, 15.18], [-0.0, 7.13, 15.3], [-0.0, 9.98, 15.3], [-1.26, 2.85, 15.41], [1.26, 8.56, 15.41], [-2.85, 5.7, 16.31], [-0.0, 4.12, 17.2], [-0.0, 1.59, 17.2], [1.43, 8.56, 17.31], [-1.43, 2.85, 17.31], [2.85, 7.29, 17.43], [-2.85, 4.12, 17.43], [0.0, 0.0, 18.32], [-1.59, 2.85, 19.22], [1.59, 8.56, 19.22], [-2.85, 4.28, 19.33], [2.85, 7.13, 19.33], [-4.12, 5.7, 19.45], [-1.59, 5.7, 19.45], [0.0, 8.51, 20.31], [2.84, 6.96, 21.24], [-2.85, 4.45, 21.25], [-1.45, 5.72, 21.36], [-4.26, 5.72, 21.33], [0.03, 10.13, 21.4], [-0.02, 6.97, 21.53], [-2.77, 2.84, 22.33], [-4.43, 5.74, 23.28], [-1.28, 5.64, 23.4], [0.03, 7.02, 23.45], [0.03, 10.04, 23.22], [-1.26, 2.82, 23.52], [1.28, 8.59, 23.44], [-2.94, 5.76, 24.68], [1.69, 8.38, 25.18], [0.7, 6.91, 25.23], [-3.97, 4.32, 25.66], [3.91, 5.3, 41.13], [0.49, 0.73, 40.21], [-1.23, 1.3, 38.06], [-0.08, 10.43, 38.06], [3.91, 5.29, 35.91], [0.49, 0.73, 35.05], [3.91, 5.29, 33.09], [0.49, 0.73, 32.23], [-1.24, 1.29, 30.08], [-0.09, 10.44, 30.07], [3.91, 5.25, 27.84], [0.38, 0.81, 27.0], [-4.08, 4.16, 41.13], [-1.8, 5.3, 40.21], [-3.51, 5.86, 38.06], [-2.36, 3.59, 38.06], [-4.08, 4.15, 35.91], [-1.79, 5.29, 35.05], [-4.08, 4.15, 33.09], [-1.8, 5.29, 32.23], [-3.51, 5.88, 30.08], [-2.38, 3.59, 30.09], [-4.03, 4.28, 27.86], [-1.66, 5.24, 27.02], [-2.94, 7.58, 41.13], [-0.65, 8.72, 40.21], [3.34, 3.58, 38.06], [-1.22, 7.01, 38.06], [-2.94, 7.58, 35.91], [-0.65, 8.72, 35.05], [-2.94, 7.58, 33.09], [-0.65, 8.72, 32.23], [3.33, 3.57, 30.06], [-1.23, 7.0, 30.07], [-3.0, 7.5, 27.84], [-0.57, 8.67, 27.16], [0.49, 6.44, 41.13], [2.77, 7.58, 40.21], [1.06, 8.15, 38.06], [2.2, 5.87, 38.06], [0.49, 6.43, 35.91], [2.77, 7.57, 35.05], [0.49, 6.43, 33.09], [2.77, 7.58, 32.23], [1.07, 8.16, 30.06], [2.21, 5.86, 30.06], [0.5, 6.39, 27.92], [2.87, 7.6, 27.0], [-0.65, 3.02, 41.13], [1.63, 4.16, 40.21], [-0.09, 4.72, 38.06], [1.06, 2.44, 38.06], [-0.65, 3.01, 35.91], [1.63, 4.15, 35.05], [-0.65, 3.01, 33.09], [1.63, 4.15, 32.23], [-0.08, 4.73, 30.1], [1.06, 2.44, 30.1], [-0.64, 3.02, 28.0], [1.47, 4.13, 27.01]], "relaxed_positions_A": [[1.25, 5.5, 6.87], [-1.61, 9.76, 7.39], [-0.08, 4.78, 7.54], [2.71, 5.5, 8.03], [0.09, 9.87, 9.21], [-0.1, 7.43, 9.05], [1.33, 2.79, 9.44], [-1.52, 8.67, 9.08], [-2.92, 7.3, 9.2], [2.7, 4.1, 9.45], [-0.0, 5.89, 10.26], [-1.61, 8.55, 11.11], [1.57, 2.78, 11.24], [2.83, 4.27, 11.28], [-2.83, 7.11, 11.24], [1.58, 5.72, 11.38], [4.12, 5.7, 11.36], [-0.07, 2.85, 12.29], [-2.85, 6.97, 13.16], [2.85, 4.44, 13.16], [4.28, 5.7, 13.28], [1.43, 5.7, 13.28], [0.0, 4.44, 13.4], [0.0, 1.26, 13.4], [2.85, 2.85, 14.29], [1.26, 5.7, 15.18], [4.44, 5.7, 15.18], [0.0, 1.43, 15.3], [0.0, 4.28, 15.3], [-1.26, 8.56, 15.41], [1.26, 2.85, 15.41], [2.85, 5.7, 16.31], [0.0, 9.82, 17.2], [0.0, 7.29, 17.2], [1.43, 2.85, 17.31], [-1.43, 8.56, 17.31], [-2.85, 7.29, 17.43], [2.85, 4.12, 17.43], [0.0, 5.7, 18.32], [-1.59, 8.56, 19.22], [1.59, 2.85, 19.22], [2.85, 4.28, 19.33], [-2.85, 7.13, 19.33], [1.59, 5.7, 19.45], [4.12, 5.7, 19.45], [-0.0, 2.85, 20.32], [-2.84, 6.99, 21.26], [2.86, 4.42, 21.24], [4.28, 5.7, 21.34], [1.42, 5.7, 21.35], [-0.04, 4.45, 21.42], [0.01, 1.24, 21.4], [2.84, 2.87, 22.44], [1.26, 5.61, 23.22], [4.51, 5.71, 23.23], [0.02, 1.47, 23.26], [-0.01, 4.18, 23.26], [-1.18, 8.63, 23.65], [1.21, 2.84, 23.42], [2.8, 5.8, 24.33], [-1.87, 8.86, 25.28], [-2.83, 7.48, 25.64], [3.8, 4.87, 25.65], [-4.45, 5.5, 6.87], [-1.61, 4.05, 7.39], [-0.08, 10.49, 7.54], [-2.99, 5.5, 8.03], [0.09, 4.17, 9.21], [-0.1, 1.72, 9.05], [1.33, 8.5, 9.44], [-1.52, 2.96, 9.08], [2.79, 7.3, 9.2], [-3.0, 4.1, 9.45], [-0.0, 0.19, 10.26], [-1.61, 2.85, 11.11], [1.57, 8.48, 11.24], [-2.87, 4.27, 11.28], [2.88, 7.11, 11.24], [-4.13, 5.72, 11.38], [-1.59, 5.7, 11.36], [-0.07, 8.56, 12.29], [2.85, 6.97, 13.16], [-2.85, 4.44, 13.16], [-1.43, 5.7, 13.28], [-4.28, 5.7, 13.28], [0.0, 10.15, 13.4], [0.0, 6.97, 13.4], [-2.85, 2.85, 14.29], [-4.44, 5.7, 15.18], [-1.26, 5.7, 15.18], [0.0, 7.13, 15.3], [0.0, 9.98, 15.3], [-1.26, 2.85, 15.41], [1.26, 8.56, 15.41], [-2.85, 5.7, 16.31], [0.0, 4.12, 17.2], [0.0, 1.59, 17.2], [1.43, 8.56, 17.31], [-1.43, 2.85, 17.31], [2.85, 7.29, 17.43], [-2.85, 4.12, 17.43], [0.0, 0.0, 18.32], [-1.59, 2.85, 19.22], [1.59, 8.56, 19.22], [-2.85, 4.28, 19.33], [2.85, 7.13, 19.33], [-4.12, 5.7, 19.45], [-1.59, 5.7, 19.45], [-0.0, 8.5, 20.35], [2.85, 6.97, 21.23], [-2.85, 4.44, 21.25], [-1.45, 5.72, 21.39], [-4.25, 5.71, 21.34], [0.02, 10.14, 21.42], [-0.04, 6.96, 21.55], [-2.75, 2.84, 22.39], [-4.42, 5.72, 23.28], [-1.29, 5.64, 23.39], [-0.0, 7.01, 23.53], [0.07, 10.0, 23.25], [-1.2, 2.82, 23.54], [1.25, 8.53, 23.4], [-2.96, 5.69, 24.73], [1.79, 8.18, 25.1], [0.49, 6.99, 25.33], [-3.99, 4.15, 25.62], [3.88, 5.29, 41.1], [0.45, 0.72, 40.18], [-1.26, 1.29, 38.03], [-0.11, 10.42, 38.03], [3.88, 5.28, 35.88], [0.46, 0.72, 35.02], [3.88, 5.28, 33.06], [0.46, 0.72, 32.2], [-1.26, 1.28, 30.04], [-0.11, 10.43, 30.03], [3.87, 5.24, 27.77], [0.39, 0.78, 26.93], [-4.11, 4.15, 41.1], [-1.83, 5.29, 40.18], [-3.54, 5.86, 38.03], [-2.4, 3.58, 38.03], [-4.11, 4.14, 35.88], [-1.83, 5.28, 35.02], [-4.11, 4.14, 33.06], [-1.83, 5.28, 32.2], [-3.54, 5.86, 30.02], [-2.4, 3.58, 30.04], [-4.07, 4.22, 27.78], [-1.72, 5.21, 26.95], [-2.97, 7.57, 41.1], [-0.69, 8.71, 40.18], [3.31, 3.57, 38.03], [-1.26, 7.0, 38.03], [-2.97, 7.57, 35.88], [-0.69, 8.71, 35.02], [-2.97, 7.57, 33.06], [-0.69, 8.71, 32.2], [3.3, 3.57, 30.02], [-1.25, 6.99, 30.01], [-3.01, 7.51, 27.78], [-0.65, 8.69, 27.21], [0.45, 6.43, 41.1], [2.74, 7.57, 40.18], [1.02, 8.14, 38.03], [2.17, 5.86, 38.03], [0.46, 6.42, 35.88], [2.74, 7.57, 35.02], [0.45, 6.43, 33.06], [2.74, 7.57, 32.2], [1.03, 8.14, 30.01], [2.16, 5.85, 30.0], [0.47, 6.41, 27.74], [2.85, 7.58, 27.04], [-0.69, 3.01, 41.1], [1.6, 4.15, 40.18], [-0.12, 4.71, 38.03], [1.03, 2.43, 38.03], [-0.68, 3.0, 35.88], [1.6, 4.14, 35.02], [-0.69, 3.0, 33.06], [1.6, 4.14, 32.2], [-0.11, 4.73, 30.04], [1.03, 2.42, 30.05], [-0.64, 3.0, 27.91], [1.46, 4.1, 26.97]], "largest_force_eV_per_A": 0.053}, "notes_on_the_results": {"warnings": ["Alone, the slab of CoAl₂O₄ has states deep in its gap, as a face that isn't fully reconstructed does. Its bare levels, the dipole and the work may therefore be far from a real surface's, and so may the line-up where the crystals hardly bond.", "ZrSiS has few states at its Fermi level, which its faces, strain or doping can therefore move, and it's calculated without spin–orbit coupling.", "The joined cell has rearranged, moving an atom of Al in CoAl₂O₄ by 2.5 Å, and another search could end elsewhere.", "Alone, the slab of CoAl₂O₄ has rearranged, moving an atom of O by 2.4 Å. Its bare levels are that slab's, and the work is measured against it."]}, "run_times": ["structure search with the learned potential PET-MAD and D3 (186 atoms): 658 s on 16 vCPUs (AMD EPYC).", "r²SCAN+rVV10 potentials and edges of a bulk crystal in our DFT code (14 atoms): 10 s on 16 vCPUs (AMD EPYC).", "HSE06 band edges of a bulk crystal in our DFT code (14 atoms): 35 s on 16 vCPUs (AMD EPYC).", "r²SCAN+rVV10 relaxation of a slab in our DFT code, 5 runs (60 to 186 atoms): 49 to 2,673 s each on 16 vCPUs (AMD EPYC).", "r²SCAN+rVV10 single point of a slab in our DFT code, 2 runs (186 atoms): 673 to 769 s each on 60 vCPUs (AMD EPYC).", "r²SCAN+rVV10 single point of a slab in our DFT code, 3 runs (60 to 126 atoms): 33 to 370 s each on 16 vCPUs (AMD EPYC)."]}